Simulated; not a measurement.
{"title": "Diffusion of Cd through ordered TiAlN₂, as an interstitial", "series": ["Cd in conducting nitrides, between the sites", "Guests in ordered TiAlN₂, between the sites"], "method": "Plane-wave PAW DFT in our DFT code, in a neutral periodic cell of the ideal crystal, of fixed size, at 0 K, with no zero-point energy or spin–orbit coupling. The learned potential PET-OMat-S 1.0 proposed starting structures, and gives none of the values. r²SCAN relaxed them with quicker settings: a 2×2×2 k-mesh, a smearing of 0.2 eV, coarser grids, larger cores for a host's late metals, and plane waves that fade out around 390 eV. r²SCAN's energies are single points at those structures, on a 6×6×6 mesh (interpolated from a coarser one) with that cutoff at 510 eV and a search for lower electronic and magnetic states, and are extrapolated from a smearing of 0.1 eV to none. PBEsol, RPBE and optB86b-vdW gave single points on the coarse mesh, with spin only where r²SCAN has moments and with those structures stretched to each one's own lattice, and take r²SCAN's correction for the mesh.", "search": "The potential found 44 forms and tried 159 paths between them. r²SCAN then made 48 relaxations, screened the saddles that could matter by single points, and made 28 climbing-image elastic bands, from bent starts. No saddle's vibrations were calculated. The search lets the guest push out a host atom that stays near, but adds no other defect to the ideal crystal. This is diffusion through the perfect lattice, while in a real film grain boundaries are often much faster.", "definitions": "The migration barrier is the highest saddle of the lowest path found on which the guest can travel without end, over the defect's lowest form. The highest saddle over the guest's own element is the solution energy plus the barrier. The guest comes from hexagonal close-packed Cd. A relaxation volume is by how much the defect would swell the crystal at a fixed shape (which the bulk modulus also assumes), and directions are on the conventional cell's three axes.", "known_errors": "Interstitials' barriers in compounds haven't been checked against measurements. In tests, a final mesh 1.6 times as dense moved 9 barriers by 0.01 eV on average (0.4% of their size, and 0.03 eV at most), and 21 vacancies' formation energies by 0.03 eV on average (1.4% of their size, and 0.13 eV at most). Cells of twice the size moved 14 barriers by 0.09 eV on average (3.0% of their size, and 0.39 eV at most), and 12 vacancies' formation energies by 0.07 eV on average (2.3% of their size, and 0.29 eV at most). VASP in our DFT code's place moved 7 barriers by 0.01 eV on average (0.3% of their size, and 0.02 eV at most), and 4 vacancies' formation energies by 0.01 eV on average (0.3% of their size, and 0.02 eV at most). The search can miss a lower path or form. Of 53 routes that a test searched again, twice as hard and with other potentials, 4 ended with a saddle or a resting form over 0.1 eV lower, and 2 with one that much higher, by up to 23% of the barrier. ", "doubts": ["Some of these results are doubtful; see the notes after them."], "host": {"name": "ordered TiAlN₂", "structure": "rock salt with its two metals in the γ-LiFeO₂ order, as a model of the random alloy", "space_group": "I4_1/amd (141)", "r²SCAN lattice constants, Å": [4.155, 4.155, 8.316], "r²SCAN bulk modulus, GPa": 278, "supercell": "128 sites, at least 11.75 Å from their images", "formation energy, eV per atom": {"r²SCAN": -1.56, "PBEsol": -1.51, "RPBE": -1.14, "optB86b-vdW": -1.54}, "r²SCAN mean Bader charges, e": {"Ti": 1.85, "Al": 2.54, "N": -2.19}}, "values": {"migration barrier, eV": {"r²SCAN": 2.0, "PBEsol": 2.09, "RPBE": 1.83, "optB86b-vdW": 2.02}, "solution energy, eV": {"r²SCAN": 12.5, "PBEsol": 12.12, "RPBE": 11.69, "optB86b-vdW": 12.02}, "highest saddle over the guest's own element, eV": {"r²SCAN": 14.49, "PBEsol": 14.2, "RPBE": 13.52, "optB86b-vdW": 14.03}, "directions": "That barrier is for travel along [1 0 0] or any equivalent.", "migration barrier in all three dimensions, eV": {"r²SCAN": 2.59, "PBEsol": 2.34, "RPBE": 2.4, "optB86b-vdW": 2.39}, "agreement": "r²SCAN, PBEsol, RPBE and optB86b-vdW put the migration barrier from 1.83 to 2.09 eV, a spread of 13% of r²SCAN's value."}, "rates": {"about": "Each is log₁₀ of a rate in s⁻¹, as ν exp(−E/kT) with that functional's energy. ν is 14 THz, the frequency in a sine-shaped well of the limiting hop's r²SCAN height, length and mass. That leaves out the entropy and the number of equivalent hops, which can add two or more decades, and an error of 0.1 eV is 0.75 decades at 400 °C.", "one interstitial's passages over the highest saddle": {"100 °C": {"r²SCAN": -13.8, "PBEsol": -15.1, "RPBE": -11.5, "optB86b-vdW": -14.1}, "400 °C": {"r²SCAN": -1.8, "PBEsol": -2.5, "RPBE": -0.5, "optB86b-vdW": -2.0}, "800 °C": {"r²SCAN": 3.8, "PBEsol": 3.3, "RPBE": 4.6, "optB86b-vdW": 3.7}}}, "the lowest form, in r²SCAN": {"form": "The guest is on a site of Ti, 0.48 Å from its centre. An atom of Ti (2.9 Å from the guest) stands on a site of Al. An atom of Al (2.2 Å from the guest) lies off the sites, 1.78 Å from an atom of N.", "guest's nearest atoms' distances, Å": {"N": [2.07, 2.08, 2.08, 2.37, 2.47, 2.62], "Al": [2.25, 2.65], "Ti": [2.65]}, "guest's Bader charge, e": 0.9, "guest's Bader volume, Å³": 11.5, "guest's moment, μB": 0.0, "relaxation volume, Å³": 28.8, "atoms around the guest (x y z from it, Å)": "N -0.27 0.14 2.05; N -0.29 -2.04 -0.27; N 2.00 0.26 -0.50; Al -1.25 1.20 -1.43; N -0.24 2.32 -0.41; N -2.40 0.13 -0.58; N -0.21 0.27 -2.59; Ti 1.86 0.26 1.86; Al -0.28 -1.94 1.79; Al 1.88 -1.90 -0.35; Ti -0.25 2.31 1.79; Ti -2.33 0.24 1.80; Al 1.88 2.27 -0.37; Al -2.32 -1.92 -0.35; N 1.81 -1.86 1.62; Al 1.85 0.22 -2.44; Ti -0.23 -1.92 -2.46; N 1.90 2.28 1.61; N -2.34 -1.87 1.63; N 1.82 -1.86 -2.32"}, "the highest saddle, in r²SCAN": {"on a hop in which": "an atom of Al moves 1.1 Å", "guest's nearest atoms' distances, Å": {"N": [2.18, 2.2, 2.25, 2.25, 2.31, 2.32]}, "guest's Bader charge, e": 1.09, "guest's Bader volume, Å³": 11.5, "guest's moment, μB": 0.0, "relaxation volume, Å³": 32.1, "atoms around the guest (x y z from it, Å)": "N -0.42 0.00 -2.13; N -0.04 0.00 2.20; N -0.05 2.24 0.19; N -0.05 -2.24 0.20; N 2.30 0.00 0.22; N -2.32 0.00 -0.03; Ti -0.13 2.11 -2.00; Ti -0.22 -2.20 -1.91; Ti 2.02 2.14 0.13; Ti 2.04 -2.13 0.14; Ti -2.15 2.08 0.06; Ti 2.00 0.00 2.23; Ti -2.15 -2.08 0.05; Al -0.07 2.10 2.16; Al -0.07 -2.10 2.16; Ti -2.12 0.01 2.16; Al -2.27 0.01 -2.01; Al 2.68 0.09 -1.47; Al 1.10 -0.34 -2.88; N 2.01 -1.70 -2.08; N 1.98 1.70 -2.13"}, "path": {"about": "Energies here are r²SCAN's with the quicker settings, over form A, which is the lowest with the final ones. These hops can be repeated without end, and each round advances the guest by 2.08 Å along [1 0 0] on average.", "forms": {"A": {"energy, eV": 0.0, "form": "The guest is on a site of Ti, 0.48 Å from its centre. An atom of Ti (2.9 Å from the guest) stands on a site of Al. An atom of Al (2.2 Å from the guest) lies off the sites, 1.78 Å from an atom of N."}, "B": {"energy, eV": 0.91, "form": "The guest is on a site of Al, 0.48 Å from its centre. An atom of Al (2.3 Å from the guest) lies off the sites, 1.8 Å from an atom of N."}, "C": {"energy, eV": 1.69, "form": "The guest is on a site of Al, 0.04 Å from its centre. Empty or shared site: Al (3.0 Å from the guest). An atom of Al (2.6 Å from the guest) lies off the sites, 1.77 Å from an atom of N. An atom of Al (3.7 Å from the guest) lies off the sites, 1.76 Å from an atom of N."}, "D": {"energy, eV": 0.74, "form": "The guest is on a site of Al, 0.07 Å from its centre. An atom of Al (3.4 Å from the guest) lies off the sites, 1.78 Å from an atom of N."}, "E": {"energy, eV": 1.82, "form": "The guest is on a site of Al, 0.09 Å from its centre. Empty or shared site: Al (2.8 Å from the guest). An atom of Al (3.0 Å from the guest) lies off the sites, 1.73 Å from an atom of N. An atom of Al (3.1 Å from the guest) lies off the sites, 1.72 Å from an atom of N."}}, "hops": [{"from": "B", "to": "C", "in which": "an atom of Al moves 1.16 Å", "top, eV": 1.86}, {"from": "C", "to": "D", "in which": "an atom of Al moves 1.14 Å", "top, eV": 1.81}, {"from": "D", "to": "E", "in which": "an atom of Al moves 1.1 Å", "top, eV": 2.0}, {"from": "E", "to": "D", "in which": "an atom of Al moves 1.1 Å", "top, eV": 2.0}, {"from": "D", "to": "C", "in which": "an atom of Al moves 1.14 Å", "top, eV": 1.81}, {"from": "C", "to": "B", "in which": "an atom of Al moves 1.16 Å", "top, eV": 1.86}, {"from": "B", "to": "B", "in which": "the guest moves 2.22 Å, an atom of Al moves 1.68 Å and an atom of Al moves 1.68 Å", "top, eV": 1.77}]}, "notes_on_the_results": {"doubts": ["With the quicker settings r²SCAN also found a structure 0.11 eV under the lowest interstitial, in which the defect has come apart or disordered the host. It isn't counted."]}, "run_times": ["r²SCAN relaxation of the perfect supercell, in our DFT code (128 atoms): 61 s on 16 vCPUs (AMD EPYC).", "r²SCAN single points at the full cutoff, on the fine mesh with a search for lower electronic states, and on the coarse mesh, in our DFT code (128 atoms): 960 s on 16 vCPUs (AMD EPYC).", "single points in PBEsol, RPBE, optB86b-vdW, in our DFT code (128 atoms): 77 s on 8 vCPUs (AMD EPYC).", "relaxations of a reference crystal or molecule in each functional, in our DFT code, 10 runs (1 to 8 atoms): 6 to 107 s each on 8 vCPUs (AMD EPYC, Intel Xeon).", "a search for forms and paths with the learned potential PET-OMat-S 1.0, which only proposes structures, 2 runs (129 atoms): 2,308 to 2,690 s each on 8 vCPUs (AMD EPYC).", "a stretch of the search for the lowest path, which is many r²SCAN relaxations and elastic bands, in our DFT code (129 atoms): 770 s on one H100.", "r²SCAN single points at the full cutoff, on the fine mesh with a search for lower electronic states, and on the coarse mesh, in our DFT code, 7 runs (129 atoms): 40 to 80 s each on one H100.", "single points in PBEsol, RPBE, optB86b-vdW, in our DFT code (129 atoms): 75 s on one H100."]}